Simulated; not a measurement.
{"material": "Pm-3m TaIr₃(100) on I4mm BaSrTi₂O₆(110) [perovskite (100)]", "family": "metals on semiconductors and insulators", "design": {"substrate": "BaSrTi2O6", "film": "TaIr3", "fit": 1}, "method": "One abrupt interface between two stoichiometric slabs in vacuum, at 0 K, with the film strained to the substrate. Indices are on the axes of each space group's standard setting. Each crystal was relaxed beforehand in r²SCAN+rVV10 in VASP. The learned potential PET-MAD ranked its faces and endings, and with D3 chose the arrangement, and but for magnetic metals and some other magnets set the film's thinning and inner displacements and each slab's far face, which DFT holds as they are. r²SCAN+rVV10 in our DFT code (PAW, 480 eV, dipole correction) relaxed up to 6 Å on each side of the interface, and the same atoms of each slab alone, for up to three pairs of endings. The values are those of the pair with the highest work of separation less the cost of its two cuts, which is the potential's less what the bare slabs gain in DFT. Band edges are those of the unstrained bulk crystals in HSE06, plus any spin–orbit shift from r²SCAN in VASP, lined up by the atoms' potentials in each slab's middle, and followed to the interface along any field there.", "check_against_measurements": {"summary": "The barriers were compared with published measurements on 249 pairs, whatever face was measured and with a pair's two barriers related by its measured gap, and were 0.45 eV off for electrons and 0.53 for holes (root mean square), with the largest misses on wide gaps. Their differences between two substrates under one metal beat predicting none, though for electrons only narrowly without the gaps of over 5 eV, but those between two metals on one substrate didn't: they were 0.44 eV off against 0.38, though 70% of those measured at 0.2 eV or more had the right sign. The works were compared with those of 62 pairs, mostly from liquid drops on ceramics or glass and then raised by 28% (the median by which the solid metals' calculated surface energies exceed their liquids' measured surface tensions), and were 0.76 J/m² too high on average, most of all on nitrides, SiC and diamond, and their differences were worse than predicting none (1.04 against 0.54 J/m²). The dipole is unchecked. Where two metals' barriers were calculated to differ by 0.65 eV or more, the measured difference was typically a third of that, so a ranking of metals is the calculation's, and may not hold in real contacts. The 25 electron barriers that were calculated at 0.6 eV or less, with 1.5 eV or more for holes, were 0.5 eV too low on average. About a fifth of the library was added after this comparison: most of its magnets, ordered alloys and semimetals, every crystal of over 24 atoms, and those with Pr, Nd or a noble gas. Eleven electron barriers with those metals, seven of them Cr's, were then 0.77 eV off, or 0.43 without Cr on BN, which was 2.2 eV too low. Three more were stopped unfinished.", "properties": {"electron barrier": {"bar": "missed, with an error in a change of substrate of 0.63 eV, against a bar of 0.40 and 1.31 for predicting no change", "least_change_taken_as_resolved": "0.65 eV"}, "hole barrier": {"bar": "missed, with an error in a change of substrate of 0.80 eV, against a bar of 0.40 and 1.71 for predicting no change", "least_change_taken_as_resolved": "0.8 eV"}}, "failed": {"a barrier's change between two metals on one substrate": "an error of 0.44 eV, against a bar of 0.40 and 0.38 for predicting no change", "work of separation": "an error in a change of 1.04 J/m², against a bar of 0.45 and 0.54 for predicting no change"}}, "known_limit": "Against measurements of liquid metals on crystals with a gap, this method's works of separation did worse than predicting no change. They are those of ideal, clean faces, and can be many times the measured ones, above all on diamond, SiC and nitrides. Our DFT code often warns that a k-mesh, which is shifted off Γ, lacks the crystal's symmetry. For 107 bulk crystals with that warning, the HSE06 gaps were within 0.1 eV of VASP's. Its effect on the slabs is untested.", "warnings": ["BaSrTi₂O₆ is a small ordered cell, which stands for a crystal whose mixed atoms are usually disordered. Its gap and band edges may differ from a random one's by a few tenths of an eV.", "Nothing tests how far the two crystals would react in time, or whether this interface could be grown. Other faces, endings or oxygen contents can give very different values."], "caution": "Some of these results are doubtful; see the notes after them.", "substrate": {"formula": "BaSrTi2O6", "space_group": "I4mm", "lattice_lengths_A": [5.577, 5.577, 7.928], "face": "(110)", "cells_in_the_ending": 1, "outer_planes_before_relaxing": "Ti₂O₄, BaSrO₂ at 2.0 Å", "on_the_relaxed_bare_face": "each element's outermost atom lies at a depth of 0.0 Å for O, 0.1 Å for Ti, 1.8 Å for Sr and 1.9 Å for Ba", "hse06_gap_eV": 3.31, "r2scan_rvv10_gap_without_spin_orbit_coupling_eV": 2.23, "spin_orbit_coupling_included": true, "bare_ionisation_energy_eV": 7.32, "bare_electron_affinity_eV": 4.01}, "film": {"formula": "TaIr3", "space_group": "Pm-3m", "lattice_lengths_A": [3.886, 3.886, 3.886], "face": "(100)", "cells_in_the_ending": 1, "outer_planes_before_relaxing": "TaIr, Ir₂ at 1.9 Å", "on_the_relaxed_bare_face": "each element's outermost atom lies at a depth of 0.0 Å for Ir and 0.0 Å for Ta", "note": "The lattice lengths are the unstrained crystal's, and the bare levels the strained film's.", "bare_work_function_eV": 5.06}, "fit": "2 cells of TaIr₃(100) on 1 of BaSrTi₂O₆(110), with [01-1] along [1-11], in 31.3 Å² and 74 atoms; the film is strained by +2.0% and +1.5% in the plane and −1.1% along its normal", "values": {"electron_barrier_eV": 0.33, "hole_barrier_eV": 2.98, "work_of_separation_J_per_m2": 3.71, "shortest_distance_across_A": 2.05, "interface_dipole_eV": 0.72}, "standard_errors": {"electron_barrier_eV": 0.2, "hole_barrier_eV": 0.2, "interface_dipole_eV": 0.2}, "definitions": {"electron_barrier_eV": "The substrate's conduction edge less the Fermi level.", "hole_barrier_eV": "The Fermi level less the substrate's valence edge.", "work_of_separation_J_per_m2": "The energy to part the interface into two relaxed slabs, with the film still strained.", "shortest_distance_across_A": "The shortest distance between an atom of the substrate and one of the film.", "interface_dipole_eV": "How far joining raises the film's levels against the substrate's, from where a common vacuum level puts them.", "standard_errors": "Rough allowances for tied endings, a field in a slab, charge in r²SCAN's bands or a semimetal's gap on the k-mesh. They aren't statistical, and leave out the method's own error."}, "search": ["the learned potential PET-MAD, with D3's dispersion, relaxed 32 placings of 4 pairs of endings, and has a work of separation of 3.73 J/m² for this one", "BaSrTi₂O₆ ends, before relaxing and in one cell of its face, in Ti₂O₄, BaSrO₂ at 2.0 Å", "TaIr₃ ends, before relaxing and in one cell of its face, in TaIr, Ir₂ at 1.9 Å", "BaSrTi₂O₆'s indices are on its ordered cell's axes, and its (110) is the (100) face of its parent perovskite"], "other_endings": ["in the same DFT with TaIr₃ ending in Ir₂, TaIr at 1.9 Å, which ranks 0.66 J/m² behind: electron barrier 0.49 eV, hole barrier 2.82 eV, dipole +0.57 eV and work of separation 3.06 J/m², with a bare work function of 5.07 eV for TaIr₃ and Ir–O nearest across (its joined cell's furthest atom, of Ir, moved 0.10 Å)", "in the same DFT with BaSrTi₂O₆ ending in BaSrO₂, Ti₂O₄ at 2.0 Å, which ranks 1.47 J/m² behind: electron barrier 0.14 eV, hole barrier 3.16 eV, dipole +4.05 eV and work of separation 2.24 J/m², with a bare ionisation energy of 4.18 eV for BaSrTi₂O₆ and Ta–O nearest across (its joined cell's furthest atom, of O, moved 0.35 Å; less sure, for charge in r²SCAN's own bands)"], "bonding": "shortest distance across 2.05 Å (Ta–O, the film's atom first); contacts within 1.17 times their covalent radii and 0.7 Å of both atoms' shortest: Ta–O 6.4 per nm² at 2.05 Å, Ir–O 6.4 per nm² at 2.08 Å", "structure": {"cell_A": [[5.592, 0.0, 0.0], [-0.029, 5.591, 0.0], [0.0, 0.0, 43.2]], "symbols": "Ba Sr O O O Ti Ti O O O Ba Sr O O O Ti Ti O O O Ba Sr O O O Ti Ti O O O Ba Sr O O O Ti Ti O O O Ba Sr O O O Ti Ti O O O Ir Ir Ta Ir Ir Ir Ta Ir Ir Ir Ta Ir Ir Ir Ta Ir Ir Ir Ta Ir Ir Ir Ta Ir", "substrate_atoms": 50, "positions_from_the_learned_potential_A": [[2.77, 2.82, 6.96], [0.0, 0.01, 7.25], [2.72, 0.03, 6.97], [5.54, 2.87, 6.97], [1.34, 4.23, 8.92], [2.79, 0.01, 8.87], [-0.01, 2.8, 8.87], [4.12, 4.24, 8.9], [1.35, 1.45, 8.9], [4.15, 1.43, 8.88], [5.57, 0.02, 10.93], [2.78, 2.81, 10.92], [5.51, 2.84, 10.9], [2.75, 0.06, 10.9], [4.13, 1.45, 12.85], [-0.01, 2.79, 12.86], [2.77, 5.59, 12.86], [1.33, 1.46, 12.86], [4.11, 4.25, 12.86], [1.32, 4.25, 12.86], [2.76, 2.82, 14.83], [5.58, 0.01, 14.83], [2.74, 0.05, 14.83], [5.53, 2.85, 14.83], [1.32, 4.25, 16.8], [2.77, 5.59, 16.8], [-0.01, 2.79, 16.8], [4.11, 4.25, 16.8], [1.33, 1.46, 16.8], [4.13, 1.45, 16.81], [5.57, 0.02, 18.77], [2.77, 2.8, 18.77], [5.52, 2.84, 18.77], [2.75, 0.06, 18.77], [4.14, 1.44, 20.75], [5.56, 2.81, 20.71], [2.78, 0.02, 20.71], [1.34, 1.45, 20.75], [4.11, 4.24, 20.75], [1.33, 4.24, 20.75], [2.75, 2.83, 22.69], [5.56, 0.03, 22.65], [2.75, 0.04, 22.71], [5.53, 2.84, 22.71], [1.3, 4.27, 24.62], [2.76, 0.04, 24.66], [5.54, 2.83, 24.67], [4.13, 4.23, 24.77], [1.35, 1.44, 24.77], [4.18, 1.4, 24.62], [2.76, 0.04, 36.24], [5.55, 0.04, 36.23], [1.35, 1.44, 34.49], [1.34, 4.23, 34.44], [2.75, 0.04, 32.49], [5.55, 0.04, 32.49], [1.35, 1.44, 30.64], [1.34, 4.23, 30.58], [2.76, 0.04, 28.64], [5.55, 0.04, 28.62], [1.36, 1.44, 26.81], [1.33, 4.24, 26.7], [5.54, 2.83, 36.24], [2.74, 2.84, 36.23], [4.13, 4.24, 34.49], [4.15, 1.44, 34.44], [5.54, 2.84, 32.49], [2.74, 2.84, 32.49], [4.13, 4.23, 30.64], [4.14, 1.44, 30.58], [5.54, 2.83, 28.63], [2.74, 2.83, 28.62], [4.12, 4.23, 26.81], [4.15, 1.43, 26.7]], "relaxed_positions_A": [[2.77, 2.82, 6.96], [0.0, 0.01, 7.25], [2.72, 0.03, 6.97], [5.54, 2.87, 6.97], [1.34, 4.23, 8.92], [2.79, 0.01, 8.87], [-0.01, 2.8, 8.87], [4.12, 4.24, 8.9], [1.35, 1.45, 8.9], [4.15, 1.43, 8.88], [5.57, 0.02, 10.93], [2.78, 2.81, 10.92], [5.51, 2.84, 10.9], [2.75, 0.06, 10.9], [4.13, 1.45, 12.85], [-0.01, 2.79, 12.86], [2.77, 5.59, 12.86], [1.33, 1.46, 12.86], [4.11, 4.25, 12.86], [1.32, 4.25, 12.86], [2.76, 2.82, 14.83], [5.58, 0.01, 14.83], [2.74, 0.05, 14.83], [5.53, 2.85, 14.83], [1.32, 4.25, 16.8], [2.77, 5.59, 16.8], [-0.01, 2.79, 16.8], [4.11, 4.25, 16.8], [1.33, 1.46, 16.8], [4.13, 1.45, 16.81], [5.57, 0.02, 18.77], [2.77, 2.8, 18.77], [5.52, 2.84, 18.77], [2.75, 0.06, 18.77], [4.13, 1.45, 20.74], [5.57, 2.81, 20.74], [2.78, 0.02, 20.74], [1.34, 1.45, 20.76], [4.12, 4.25, 20.76], [1.33, 4.24, 20.75], [2.75, 2.83, 22.71], [5.56, 0.03, 22.68], [2.75, 0.04, 22.71], [5.53, 2.84, 22.71], [1.3, 4.27, 24.61], [2.76, 0.04, 24.66], [5.54, 2.83, 24.67], [4.13, 4.23, 24.78], [1.35, 1.44, 24.78], [4.18, 1.4, 24.61], [2.76, 0.03, 36.22], [5.56, 0.04, 36.21], [1.35, 1.44, 34.47], [1.34, 4.23, 34.42], [2.76, 0.04, 32.47], [5.55, 0.04, 32.47], [1.35, 1.44, 30.61], [1.34, 4.23, 30.57], [2.76, 0.04, 28.62], [5.55, 0.04, 28.62], [1.35, 1.44, 26.83], [1.33, 4.24, 26.7], [5.54, 2.83, 36.22], [2.75, 2.83, 36.21], [4.14, 4.23, 34.47], [4.15, 1.43, 34.42], [5.54, 2.83, 32.47], [2.74, 2.83, 32.47], [4.13, 4.23, 30.61], [4.15, 1.44, 30.57], [5.54, 2.83, 28.62], [2.74, 2.83, 28.62], [4.13, 4.23, 26.83], [4.15, 1.43, 26.7]], "largest_force_eV_per_A": 0.027}, "notes_on_the_results": {"warnings": ["The Fermi level has reached r²SCAN's own conduction band, whose carriers hold it back, so the barriers are less sure. The edges are read just behind the relaxed atoms."]}, "run_times": ["structure search with the learned potential PET-MAD and D3 (74 atoms): 205 s on 16 vCPUs (AMD EPYC).", "r²SCAN+rVV10 potentials and edges of a bulk crystal in our DFT code (10 atoms): 10 s on 16 vCPUs (AMD EPYC).", "HSE06 band edges of a bulk crystal in our DFT code (10 atoms): 11 s on 16 vCPUs (AMD EPYC).", "r²SCAN+rVV10 relaxation of a slab in our DFT code, 7 runs (24 to 74 atoms): 33 to 260 s each on 16 vCPUs (AMD EPYC, Intel Xeon).", "r²SCAN+rVV10 single point of a slab in our DFT code, 7 runs (24 to 74 atoms): 23 to 175 s each on 16 vCPUs (AMD EPYC, Intel Xeon)."]}